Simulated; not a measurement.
{"formula": "LaAg(SeO4)2", "space_group": "P-1", "property": "elastic stiffness", "method": {"name": "r²SCAN, from the stresses under strains of about 1% with the atoms relaxed, at 0 K", "program": "dft", "known_error": "In our tests of r²SCAN on semiconductors and insulators without moments, the bulk modulus was typically 6% from the measured one (167 crystals), and the shear modulus 4%, mostly too high (57)."}, "notes": ["The constants are the independent ones, in Voigt's notation, with x along a and y in the plane of a and b.", "The first three moduli are a polycrystal's, as Hill's means of Reuss's and Voigt's bounds, and they give the sound speeds and the Debye temperature. The hydrostatic bulk modulus is a single crystal's, in the limit of zero pressure. The minimum conductivity is Cahill's estimate of what vibrations alone would carry in the same solid fully disordered, at high temperature, and isn't the crystal's.", "An elastically stable crystal can still have unstable vibrations.", "The remaining notes are on the crystal's structure and ground state.", "r²SCAN puts Cu's and Ag's filled d levels too high, so such a compound's gap is typically 0.8 to 1.5 eV too narrow, and can close."], "caution": "Some of these results are doubtful; see the notes after them.", "values": {"bulk_modulus_GPa": 57.7, "shear_modulus_GPa": 19.4, "young_modulus_GPa": 52.3, "poisson_ratio": 0.35, "elastically_stable": true, "elastic_constants_GPa": {"C11": 118, "C12": 48.4, "C13": 31.7, "C22": 107, "C23": 43.1, "C33": 92.5, "C44": 12.1, "C55": 16.6, "C66": 20.4, "C14": -7.6, "C15": -5.5, "C16": 4.8, "C24": -5.7, "C25": -1.4, "C26": 6.7, "C34": -9.2, "C35": 3.7, "C36": 8.0, "C45": 5.6, "C46": 0.5, "C56": -2.1}, "density_g_per_cm3": 5.03, "hydrostatic_bulk_modulus_GPa": 52.7, "bulk_modulus_bounds_GPa": [52.7, 62.7], "shear_modulus_bounds_GPa": [15.9, 22.8], "universal_anisotropy_index": 2.4, "bulk_over_shear_modulus": 2.98, "young_moduli_along_x_y_z_GPa": [92.3, 76.4, 63.5], "linear_compressibilities_along_x_y_z_per_TPa": [5.12, 4.43, 9.44], "longitudinal_sound_speed_km_per_s": 4.08, "transverse_sound_speed_km_per_s": 1.96, "mean_sound_speed_km_per_s": 2.21, "debye_temperature_K": 268, "minimum_lattice_thermal_conductivity_W_per_m_K": 0.74}, "structure": {"cell": {"a": 6.705, "b": 7.208, "c": 7.427, "alpha": 81.65, "beta": 82.15, "gamma": 89.17}, "sites": [["Ag", "2i", 0.0681, 0.1872, 0.2106], ["La", "2i", 0.355, 0.6953, 0.3039], ["Se", "2i", 0.1346, 0.3141, 0.7151], ["Se", "2i", 0.4302, 0.7863, 0.7905], ["O", "2i", 0.0011, 0.8513, 0.3443], ["O", "2i", 0.0323, 0.5183, 0.2567], ["O", "2i", 0.2551, 0.2413, 0.89], ["O", "2i", 0.2831, 0.805, 0.9829], ["O", "2i", 0.2866, 0.7874, 0.627], ["O", "2i", 0.3211, 0.388, 0.5493], ["O", "2i", 0.4065, 0.0391, 0.2641], ["O", "2i", 0.4408, 0.4075, 0.1813]], "relaxed_in": "r²SCAN", "starting_structure": "a guess, made by putting other elements into another crystal's structure, and relaxing or resizing it with learned potentials"}, "ground_state": {"method": "r²SCAN", "program": "dft", "energy_above_hull_meV_per_atom": 0, "magnetic_order": "none"}, "notes_on_the_results": {"notes": ["The crystal is so anisotropic that its polycrystal's shear modulus, and what follows from that, is only a rough guide."]}, "run_times": {"this_property": ["r²SCAN relaxation in a fixed cell for the elastic constants, 13 runs (24 atoms, 60 k-points): from 19 s (3 steps) to 44 s (6 steps) on 16 vCPUs (AMD EPYC), summing to 6.9 min."]}}